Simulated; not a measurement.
{"formula": "Ca5Nb4O15", "space_group": "P-3m1", "property": "infrared spectrum", "method": {"name": "r²SCAN, from the harmonic vibrations at Γ and the Born charges", "program": "dft", "known_error": "In our tests of r²SCAN on 200 measured infrared and Raman lines of 41 crystals, half of the frequencies were within 1.6% and nine in ten within 7%, soft ones worst, but no intensity was compared with a measurement."}, "notes": ["By symmetry, the optical modes are 8A1g + 10Eg, seen in Raman spectra alone; 10A2u + 13Eu, seen in infrared spectra alone; and 3A1u + 2A2g, seen in neither.", "Only a few kinds of bond are examined in naming a mode's motion, so it may also stretch others.", "The lines are at their harmonic, transverse frequencies, and a negative one is imaginary. Stability away from Γ wasn't calculated. Intensities are areas, averaged over directions and for a mole of the formula as it's written. A relative one has the largest as 100, and is null where symmetry forbids the line. Brackets give the direction of the field that is absorbed. Only the main shares of the kinetic energy are given.", "The remaining notes are on the crystal's structure and ground state.", "In a wide-gap oxide of Ti, V, Nb, Ta, Mo or W, the gap in r²SCAN is typically 0 to 15% below the measured edge of absorption, by our tests."], "caution": "Some of these results are doubtful; see the notes after them.", "structure": {"cell": {"a": 5.576, "c": 11.302}, "sites": [["Ca", "1a", 0, 0, 0], ["Ca", "2d", "1/3", "2/3", 0.2349], ["Ca", "2d", "1/3", "2/3", 0.549], ["Nb", "2c", 0, 0, 0.3218], ["Nb", "2d", "1/3", "2/3", 0.894], ["O", "3e", 0.5, 0, 0], ["O", "6i", 0.1629, 0.8371, 0.8048], ["O", "6i", 0.1727, 0.8273, 0.3948]], "relaxed_in": "r²SCAN", "starting_structure": "a guess, made by putting other elements into another crystal's structure, and relaxing or resizing it with learned potentials"}, "values": {"infrared_active_lines": 23, "strongest_line_cm-1": null, "as_calculated_for_the_unstable_structure": {"strongest_line_cm-1": null, "its_intensity_km_per_mol": null, "total_intensity_km_per_mol": 36499, "highest_polar_longitudinal_frequency_cm-1": 913, "lines": [{"frequency_cm-1": -188, "symmetry": "A2g", "relative_intensity": null, "raman_active": false, "kinetic_energy": "O 100%"}, {"frequency_cm-1": -188, "symmetry": "A1u", "relative_intensity": null, "raman_active": false, "kinetic_energy": "O 100%"}, {"frequency_cm-1": -167, "symmetry": "Eu (⊥ c)", "relative_intensity": 0, "raman_active": false, "kinetic_energy": "O 97%"}, {"frequency_cm-1": -117, "symmetry": "Eu (⊥ c)", "relative_intensity": 100, "raman_active": false, "kinetic_energy": "O 64%, Ca 35%"}, {"frequency_cm-1": -78, "symmetry": "Eg", "relative_intensity": null, "raman_active": true, "kinetic_energy": "O 72%, Ca 23%"}, {"frequency_cm-1": -77, "symmetry": "A1u", "relative_intensity": null, "raman_active": false, "kinetic_energy": "O 100%"}, {"frequency_cm-1": -26, "symmetry": "Eu (⊥ c)", "relative_intensity": 18, "raman_active": false, "kinetic_energy": "Ca 77%, O 22%"}, {"frequency_cm-1": 66, "symmetry": "Eg", "relative_intensity": null, "raman_active": true, "kinetic_energy": "O 39%, Ca 31%, Nb 30%"}, {"frequency_cm-1": 71, "symmetry": "Eu (⊥ c)", "relative_intensity": 1, "raman_active": false, "kinetic_energy": "Ca 62%, O 26%"}, {"frequency_cm-1": 71, "symmetry": "A2u (∥ c)", "relative_intensity": 0, "raman_active": false, "kinetic_energy": "Ca 88%"}, {"frequency_cm-1": 90, "symmetry": "A2g", "relative_intensity": null, "raman_active": false, "kinetic_energy": "O 100%"}, {"frequency_cm-1": 113, "symmetry": "Eg", "relative_intensity": null, "raman_active": true, "kinetic_energy": "Ca 72%, O 22%"}, {"frequency_cm-1": 133, "symmetry": "Eu (⊥ c)", "relative_intensity": 5, "raman_active": false, "kinetic_energy": "O 48%, Ca 48%"}, {"frequency_cm-1": 141, "symmetry": "A2u (∥ c)", "relative_intensity": 5, "raman_active": false, "kinetic_energy": "Ca 72%, O 15%"}, {"frequency_cm-1": 145, "symmetry": "A1g", "relative_intensity": null, "raman_active": true, "kinetic_energy": "Ca 70%, O 15%"}, {"frequency_cm-1": 164, "symmetry": "A1u", "relative_intensity": null, "raman_active": false, "kinetic_energy": "O 100%"}, {"frequency_cm-1": 178, "symmetry": "A1g", "relative_intensity": null, "raman_active": true, "kinetic_energy": "Ca 51%, Nb 45%"}, {"frequency_cm-1": 201, "symmetry": "Eg", "relative_intensity": null, "raman_active": true, "kinetic_energy": "Ca 51%, Nb 28%, O 21%"}, {"frequency_cm-1": 206, "symmetry": "A2u (∥ c)", "relative_intensity": 20, "raman_active": false, "kinetic_energy": "Ca 68%, O 21%"}, {"frequency_cm-1": 212, "symmetry": "Eu (⊥ c)", "relative_intensity": 44, "raman_active": false, "kinetic_energy": "Nb 49%, O 41%"}, {"frequency_cm-1": 226, "symmetry": "A1g", "relative_intensity": null, "raman_active": true, "kinetic_energy": "Ca 68%, Nb 21%"}, {"frequency_cm-1": 244, "symmetry": "Eu (⊥ c)", "relative_intensity": 9, "raman_active": false, "kinetic_energy": "O 48%, Nb 29%, Ca 23%"}, {"frequency_cm-1": 246, "symmetry": "A2u (∥ c)", "relative_intensity": 18, "raman_active": false, "kinetic_energy": "Nb 61%, O 34%"}, {"frequency_cm-1": 249, "symmetry": "Eg", "relative_intensity": null, "raman_active": true, "kinetic_energy": "O 91%"}, {"frequency_cm-1": 275, "symmetry": "Eu (⊥ c)", "relative_intensity": 0, "raman_active": false, "kinetic_energy": "O 56%, Nb 34%"}, {"frequency_cm-1": 299, "symmetry": "A2u (∥ c)", "relative_intensity": 17, "raman_active": false, "kinetic_energy": "O 41%, Nb 36%, Ca 23%"}, {"frequency_cm-1": 305, "symmetry": "Eg", "relative_intensity": null, "raman_active": true, "kinetic_energy": "O 65%, Nb 22%"}, {"frequency_cm-1": 325, "symmetry": "A1g", "relative_intensity": null, "raman_active": true, "kinetic_energy": "Nb 89%"}, {"frequency_cm-1": 328, "symmetry": "Eg", "relative_intensity": null, "raman_active": true, "kinetic_energy": "Nb 75%, O 23%"}, {"frequency_cm-1": 372, "symmetry": "Eu (⊥ c)", "relative_intensity": 0, "raman_active": false, "kinetic_energy": "O 89%"}, {"frequency_cm-1": 390, "symmetry": "Eg", "relative_intensity": null, "raman_active": true, "kinetic_energy": "O 83%"}, {"frequency_cm-1": 423, "symmetry": "Eu (⊥ c)", "relative_intensity": 0, "raman_active": false, "kinetic_energy": "O 96%"}, {"frequency_cm-1": 428, "symmetry": "A2u (∥ c)", "relative_intensity": 1, "raman_active": false, "kinetic_energy": "O 86%"}, {"frequency_cm-1": 430, "symmetry": "A1g", "relative_intensity": null, "raman_active": true, "kinetic_energy": "O 88%"}, {"frequency_cm-1": 437, "symmetry": "A2u (∥ c)", "relative_intensity": 4, "raman_active": false, "kinetic_energy": "O 86%"}, {"frequency_cm-1": 468, "symmetry": "A1g", "relative_intensity": null, "raman_active": true, "kinetic_energy": "O 87%"}, {"frequency_cm-1": 586, "symmetry": "Eu (⊥ c)", "relative_intensity": 62, "raman_active": false, "kinetic_energy": "O 100%", "motion": "stretches Nb–O"}, {"frequency_cm-1": 610, "symmetry": "Eu (⊥ c)", "relative_intensity": 47, "raman_active": false, "kinetic_energy": "O 97%", "motion": "stretches Nb–O"}, {"frequency_cm-1": 611, "symmetry": "Eg", "relative_intensity": null, "raman_active": true, "kinetic_energy": "O 97%", "motion": "stretches Nb–O"}, {"frequency_cm-1": 664, "symmetry": "A2u (∥ c)", "relative_intensity": 52, "raman_active": false, "kinetic_energy": "O 92%", "motion": "stretches Nb–O"}, {"frequency_cm-1": 678, "symmetry": "Eg", "relative_intensity": null, "raman_active": true, "kinetic_energy": "O 86%", "motion": "stretches Nb–O"}, {"frequency_cm-1": 686, "symmetry": "Eu (⊥ c)", "relative_intensity": 28, "raman_active": false, "kinetic_energy": "O 86%", "motion": "stretches Nb–O"}, {"frequency_cm-1": 844, "symmetry": "A1g", "relative_intensity": null, "raman_active": true, "kinetic_energy": "O 91%", "motion": "stretches Nb–O"}, {"frequency_cm-1": 877, "symmetry": "A2u (∥ c)", "relative_intensity": 0, "raman_active": false, "kinetic_energy": "O 94%", "motion": "stretches Nb–O"}, {"frequency_cm-1": 890, "symmetry": "A1g", "relative_intensity": null, "raman_active": true, "kinetic_energy": "O 98%", "motion": "stretches Nb–O"}, {"frequency_cm-1": 913, "symmetry": "A2u (∥ c)", "relative_intensity": 0, "raman_active": false, "kinetic_energy": "O 100%", "motion": "stretches Nb–O"}]}}, "ground_state": {"method": "r²SCAN", "program": "dft", "energy_above_hull_meV_per_atom": 94, "magnetic_order": "none"}, "notes_on_the_results": {"notes": ["The mode at 117i cm⁻¹ would give the strongest line if its frequency were real. No line or strength counts as a value, since the structure is unstable.", "The Born charges, as means over directions and each element's atoms, are 2.68 for Ca, 6.96 for Nb and −2.75 for O. A line's dipole needn't follow from the mean Born charges, since their principal values run from 1.95 to 3.44 for Ca, from 5.68 to 8.20 for Nb and from −5.84 to −1.46 for O.", "An imaginary frequency means that in r²SCAN the crystal would distort along that vibration. Moving the atoms along the vibration at 188i cm⁻¹ would lower the space group to P-3."]}, "run_times": {"this_property": ["r²SCAN DFPT Γ-point phonons, permittivity and Born charges with their ground state (24 atoms, 36 k-points, further k-points of its own for the field's response): 72 s on 16 vCPUs (AMD EPYC)."]}}